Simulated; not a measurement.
{"formula": "CrTi6S12", "space_group": "C2/m", "property": "altermagnetism and spin splitting", "method": {"name": "r²SCAN", "program": "dft", "known_error": "Its classing of a given order agreed with a second analysis for all 137 antiferromagnets in our tests, so it is as sure as the calculated order and structure."}, "notes": ["In the calculated order, spins are opposed in all of the Cr–Cr pairs at 5.92 Å and in none at 8.29 Å. The real crystal's pattern can be another.", "The remaining notes are on the crystal's structure and ground state.", "Without a U, r²SCAN can turn an insulating sulfide or selenide with moments into a metal, as r²SCAN did GaV₄S₈ in our tests, though most such metals had no gap in HSE06 either.", "r²SCAN can give a metal moments that are too large, or that the real one lacks, and can choose the wrong order."], "structure": {"cell": {"a": 13.044, "b": 10.237, "c": 5.919, "beta": 116.67}, "sites": [["Cr", "2a", 0, 0, 0], ["Ti", "4i", 0.2627, 0, 0.2651], ["Ti", "8j", 0.249, 0.3329, 0.2534], ["S", "4i", 0.1278, 0, 0.4544], ["S", "4i", 0.3719, 0, 0.0315], ["S", "8j", 0.1256, 0.3308, 0.459], ["S", "8j", 0.1287, 0.1641, 0.9648]], "relaxed_in": "r²SCAN", "starting_structure": "a guess, made by putting other elements into another crystal's structure, and relaxing or resizing it with learned potentials"}, "values": {"is_altermagnet": false, "largest_spin_moment_within_a_sphere_μB": 3.03}, "ground_state": {"method": "r²SCAN", "program": "dft", "energy_above_hull_meV_per_atom": 1, "magnetic_order": "antiferromagnetic"}, "notes_on_the_results": {"notes": ["It isn't an altermagnet, since a translation takes one spin's atoms to the other's, which makes the two spins' bands the same at every k-point. None of the orders that were searched is one."]}}